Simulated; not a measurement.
{"series": "Selective deposition: MoO₂Cl₂ [dichlorodioxomolybdenum] on a layer of Hacac [acetylacetone (enol)] on each surface", "what_changes": "the surface", "about": "These values are gathered from the members' own records, and the series may have further members that aren't given here. A pair of members is compared in the methods that have both. The methods disagree on it if two put it in opposite orders, each by more than any stated margin, and it's otherwise too close to tell if one is within that margin. Signs are counted likewise. A percentage is null where the mean size is within the margin. Agreement between methods doesn't show that they're right.", "quantities": [{"quantity": "the whole precursor's adsorption energy on the full layer, in eV", "methods_and_checks": ["Plane-wave PAW DFT on slabs in the DFT code. Learned potentials proposed the structures, r²SCAN+rVV10 converged them, and any other method is a single point on those. Energies have no zero-point terms. Each member has the fastest of its searched reactions, by transition-state theory at 250 °C and 10 Pa, so the sort can change along the series. A product can fall back until its by-product leaves, or until a further step uses it up, which is assumed to take a second. An H atom that splits off an arriving molecule on a metal is assumed not to return. The layer is one packing in a small periodic cell, on an ideal slab, and a missing molecule repeats in every cell. A real layer has a range of gaps, and boundaries and dirt, and can spread aside to make room. A co-reactant can also change it, as by hydrolysing a silane's remaining ligands. So these numbers don't say whether a real film grows. No barrier in a layer has been checked against a measurement. Forty cases on layers were searched again, from another seed and with twice the effort. In r²SCAN+rVV10, 76 bound states moved by 0.06 eV on average (5% of the binding), and three were lower by 0.2 to 0.9 eV. 126 reactions' tops moved by 0.15 eV (13% of their mean distance from the gas's level): 12 were lower by 0.2 to 1.3 eV, and 14 higher by 0.2 to 1.0. So the fastest rate at 250 °C moved over a hundredfold on 17 of 75 faces. Both searches share their potentials and their rules for sites, and can miss the same path. These are calculated steps on ideal slabs, and no forecast of whether or where a film grows, even where the methods agree. A rule that we built on such steps called 22 of 50 published cases of selective deposition rightly (44%), where always saying “no selectivity” gets 25."], "members": [{"member": "amorphous Al₂O₃ with 7.2 OH per nm²", "r²SCAN+rVV10": -0.42, "rev-vdW-DF2": -0.35, "optB88-vdW": -0.53, "HSE06-D3(BJ)": -0.46}, {"member": "amorphous HfO₂ with 6.7 OH per nm²", "r²SCAN+rVV10": -0.67, "rev-vdW-DF2": -0.56, "optB88-vdW": -0.77, "HSE06-D3(BJ)": -0.79}, {"member": "amorphous SiO₂ with 4.1 OH per nm²", "r²SCAN+rVV10": -0.93, "rev-vdW-DF2": -0.81, "optB88-vdW": -1.05, "HSE06-D3(BJ)": -1.08, "ωB97M-V": -0.93}, {"member": "amorphous Si₃N₄ with 4.3 NH₂ and 4.3 NH per nm²", "r²SCAN+rVV10": -1.01, "rev-vdW-DF2": -0.84, "optB88-vdW": -1.0, "HSE06-D3(BJ)": -1.0}, {"member": "amorphous Ta₂O₅ with 4.7 OH per nm²", "r²SCAN+rVV10": -1.02, "rev-vdW-DF2": -0.79, "optB88-vdW": -1.01, "HSE06-D3(BJ)": -1.13}, {"member": "bare C54-TiSi₂(001)", "note": "It's held by a transfer of charge, with no bond, and so this depends on its coverage.", "r²SCAN+rVV10": -0.95, "rev-vdW-DF2": -0.77, "optB88-vdW": -0.99}, {"member": "bare Co(0001)", "note": "It's held by a transfer of charge, with no bond, and so this depends on its coverage.", "r²SCAN+rVV10": -0.73, "rev-vdW-DF2": -0.44, "optB88-vdW": -0.61}, {"member": "bare Cu(111)", "note": "It's held by a transfer of charge, with no bond, and so this depends on its coverage.", "r²SCAN+rVV10": -0.73, "rev-vdW-DF2": -0.56, "optB88-vdW": -0.72}, {"member": "bare Mo(110)", "note": "It's held by a transfer of charge, with no bond, and so this depends on its coverage.", "r²SCAN+rVV10": -0.79, "rev-vdW-DF2": -0.66, "optB88-vdW": -0.83}, {"member": "bare Pt(111)", "r²SCAN+rVV10": -0.77, "rev-vdW-DF2": -0.61, "optB88-vdW": -0.79}, {"member": "bare Ru(0001)", "r²SCAN+rVV10": -1.2, "rev-vdW-DF2": -0.77, "optB88-vdW": -1.0}, {"member": "bare TiN(100)", "note": "It's held by a transfer of charge, with no bond, and so this depends on its coverage.", "r²SCAN+rVV10": -1.09, "rev-vdW-DF2": -0.88, "optB88-vdW": -1.07}, {"member": "bare W(110)", "note": "It binds more strongly beyond a barrier to its entry.", "r²SCAN+rVV10": -0.64, "rev-vdW-DF2": -0.52, "optB88-vdW": -0.68}]}, {"quantity": "the energy of the fastest reaction's top on the full layer, from the reactants, in eV", "methods_and_checks": ["Plane-wave PAW DFT on slabs in the DFT code. Learned potentials proposed the structures, r²SCAN+rVV10 converged them, and any other method is a single point on those. Energies have no zero-point terms. Each member has the fastest of its searched reactions, by transition-state theory at 250 °C and 10 Pa, so the sort can change along the series. A product can fall back until its by-product leaves, or until a further step uses it up, which is assumed to take a second. An H atom that splits off an arriving molecule on a metal is assumed not to return. The layer is one packing in a small periodic cell, on an ideal slab, and a missing molecule repeats in every cell. A real layer has a range of gaps, and boundaries and dirt, and can spread aside to make room. A co-reactant can also change it, as by hydrolysing a silane's remaining ligands. So these numbers don't say whether a real film grows. No barrier in a layer has been checked against a measurement. Forty cases on layers were searched again, from another seed and with twice the effort. In r²SCAN+rVV10, 76 bound states moved by 0.06 eV on average (5% of the binding), and three were lower by 0.2 to 0.9 eV. 126 reactions' tops moved by 0.15 eV (13% of their mean distance from the gas's level): 12 were lower by 0.2 to 1.3 eV, and 14 higher by 0.2 to 1.0. So the fastest rate at 250 °C moved over a hundredfold on 17 of 75 faces. Both searches share their potentials and their rules for sites, and can miss the same path. These are calculated steps on ideal slabs, and no forecast of whether or where a film grows, even where the methods agree. A rule that we built on such steps called 22 of 50 published cases of selective deposition rightly (44%), where always saying “no selectivity” gets 25."], "members": [{"member": "amorphous Al₂O₃ with 7.2 OH per nm²", "note": "O–H* + MoO₂Cl₂ → O–MoO₂Cl* + HCl. Somewhere on its path other bonds changed too, or an inhibitor was pushed up.", "r²SCAN+rVV10": 0.79, "rev-vdW-DF2": 0.96, "optB88-vdW": 0.69, "HSE06-D3(BJ)": 0.8}, {"member": "amorphous HfO₂ with 6.7 OH per nm²", "note": "O–H* + MoO₂Cl₂ → O–MoO₂Cl* + HCl. Its top is a constrained structure, and no saddle.", "r²SCAN+rVV10": 0.18, "rev-vdW-DF2": 0.46, "optB88-vdW": 0.22, "HSE06-D3(BJ)": 0.15}, {"member": "amorphous SiO₂ with 4.1 OH per nm²", "note": "O–H* + MoO₂Cl₂ → O–MoO₂Cl* + HCl.", "r²SCAN+rVV10": -0.33, "rev-vdW-DF2": -0.16, "optB88-vdW": -0.33, "HSE06-D3(BJ)": -0.31, "ωB97M-V": -0.23}, {"member": "amorphous Si₃N₄ with 4.3 NH₂ and 4.3 NH per nm²", "note": "[C₅H₇O₂]* + MoO₂Cl₂ → Cl* + [C₅H₇O₂]MoO₂Cl, where the inhibitor's group is in square brackets.", "r²SCAN+rVV10": 2.45, "rev-vdW-DF2": 2.5, "optB88-vdW": 2.34, "HSE06-D3(BJ)": 2.56}, {"member": "amorphous Ta₂O₅ with 4.7 OH per nm²", "note": "O–H* + MoO₂Cl₂ → O–MoO₂Cl* + HCl.", "r²SCAN+rVV10": -0.2, "rev-vdW-DF2": 0.01, "optB88-vdW": -0.17, "HSE06-D3(BJ)": -0.28}, {"member": "bare C54-TiSi₂(001)", "note": "MoO₂Cl₂ → MoO₂Cl* + Cl*. Its top is a constrained structure, and no saddle. Somewhere on its path inhibitors have moved across the face, with no barrier calculated for that. Somewhere on its path other bonds changed too, or an inhibitor was pushed up.", "r²SCAN+rVV10": -0.9, "rev-vdW-DF2": -0.64, "optB88-vdW": -0.87}, {"member": "bare Co(0001)", "note": "MoO₂Cl₂ → MoOCl₂* + O*. Its top is a constrained structure, and no saddle. Somewhere on its path inhibitors have moved across the face, with no barrier calculated for that.", "r²SCAN+rVV10": -0.12, "rev-vdW-DF2": 0.46, "optB88-vdW": 0.29}, {"member": "bare Cu(111)", "note": "MoO₂Cl₂ → MoO₂Cl* + Cl*. Its top is a constrained structure, and no saddle. Somewhere on its path inhibitors have moved across the face, with no barrier calculated for that.", "r²SCAN+rVV10": -0.66, "rev-vdW-DF2": -0.44, "optB88-vdW": -0.62}, {"member": "bare Mo(110)", "note": "MoO₂Cl₂ → MoOCl₂* + O*. Its top is a constrained structure, and no saddle. Somewhere on its path inhibitors have moved across the face, with no barrier calculated for that.", "r²SCAN+rVV10": -0.49, "rev-vdW-DF2": 0.1, "optB88-vdW": -0.04}, {"member": "bare Ru(0001)", "note": "[C₅H₆O₂]H* + MoO₂Cl₂ → [C₅H₆O₂]MoOCl₂(OH)*, where the inhibitor's group is in square brackets.", "r²SCAN+rVV10": -1.24, "rev-vdW-DF2": -0.75, "optB88-vdW": -0.92}, {"member": "bare TiN(100)", "note": "MoO₂Cl₂ → MoO₂Cl* + Cl*.", "r²SCAN+rVV10": 0.13, "rev-vdW-DF2": 0.59, "optB88-vdW": 0.34}, {"member": "bare W(110)", "note": "MoO₂Cl₂ → MoO₂Cl₂*, between the inhibitors. Its top is a constrained structure, and no saddle.", "r²SCAN+rVV10": -0.27, "rev-vdW-DF2": -0.03, "optB88-vdW": -0.2}]}, {"quantity": "the whole precursor's adsorption energy on the layer with one molecule missing, in eV", "methods_and_checks": ["Plane-wave PAW DFT on slabs in the DFT code. Learned potentials proposed the structures, r²SCAN+rVV10 converged them, and any other method is a single point on those. Energies have no zero-point terms. Each member has the fastest of its searched reactions, by transition-state theory at 250 °C and 10 Pa, so the sort can change along the series. A product can fall back until its by-product leaves, or until a further step uses it up, which is assumed to take a second. An H atom that splits off an arriving molecule on a metal is assumed not to return. The layer is one packing in a small periodic cell, on an ideal slab, and a missing molecule repeats in every cell. A real layer has a range of gaps, and boundaries and dirt, and can spread aside to make room. A co-reactant can also change it, as by hydrolysing a silane's remaining ligands. So these numbers don't say whether a real film grows. No barrier in a layer has been checked against a measurement. Forty cases on layers were searched again, from another seed and with twice the effort. In r²SCAN+rVV10, 76 bound states moved by 0.06 eV on average (5% of the binding), and three were lower by 0.2 to 0.9 eV. 126 reactions' tops moved by 0.15 eV (13% of their mean distance from the gas's level): 12 were lower by 0.2 to 1.3 eV, and 14 higher by 0.2 to 1.0. So the fastest rate at 250 °C moved over a hundredfold on 17 of 75 faces. Both searches share their potentials and their rules for sites, and can miss the same path. These are calculated steps on ideal slabs, and no forecast of whether or where a film grows, even where the methods agree. A rule that we built on such steps called 22 of 50 published cases of selective deposition rightly (44%), where always saying “no selectivity” gets 25."], "members": [{"member": "amorphous Al₂O₃ with 7.2 OH per nm²", "note": "It binds more strongly beyond a barrier to its entry.", "r²SCAN+rVV10": -0.39, "rev-vdW-DF2": -0.3, "optB88-vdW": -0.47, "HSE06-D3(BJ)": -0.47}, {"member": "amorphous HfO₂ with 6.7 OH per nm²", "r²SCAN+rVV10": -1.27, "rev-vdW-DF2": -0.94, "optB88-vdW": -1.26, "HSE06-D3(BJ)": -1.42, "ωB97M-V": -1.33}, {"member": "amorphous Si₃N₄ with 4.3 NH₂ and 4.3 NH per nm²", "r²SCAN+rVV10": -1.02, "rev-vdW-DF2": -0.82, "optB88-vdW": -1.06, "HSE06-D3(BJ)": -0.95, "ωB97M-V": -1.03}, {"member": "amorphous Ta₂O₅ with 4.7 OH per nm²", "r²SCAN+rVV10": -1.6, "rev-vdW-DF2": -1.33, "optB88-vdW": -1.56, "HSE06-D3(BJ)": -1.67, "ωB97M-V": -1.57}, {"member": "bare C54-TiSi₂(001)", "r²SCAN+rVV10": -4.23, "rev-vdW-DF2": -3.98, "optB88-vdW": -4.12}, {"member": "bare Co(0001)", "r²SCAN+rVV10": -2.51, "rev-vdW-DF2": -2.04, "optB88-vdW": -2.13}, {"member": "bare Cu(111)", "r²SCAN+rVV10": -1.96, "rev-vdW-DF2": -1.35, "optB88-vdW": -1.5}, {"member": "bare Mo(110)", "r²SCAN+rVV10": -3.3, "rev-vdW-DF2": -2.8, "optB88-vdW": -2.94}, {"member": "bare Pt(111)", "r²SCAN+rVV10": -1.93, "rev-vdW-DF2": -1.5, "optB88-vdW": -1.6}, {"member": "bare Ru(0001)", "r²SCAN+rVV10": -2.75, "rev-vdW-DF2": -2.23, "optB88-vdW": -2.24}, {"member": "bare TiN(100)", "note": "It binds more strongly beyond a barrier to its entry. It's held by a transfer of charge, with no bond, and so this depends on its coverage.", "r²SCAN+rVV10": -1.14, "rev-vdW-DF2": -0.86, "optB88-vdW": -1.07}, {"member": "bare W(110)", "r²SCAN+rVV10": -5.54, "rev-vdW-DF2": -4.95, "optB88-vdW": -4.96}]}, {"quantity": "the energy of the fastest reaction's top on the layer with one molecule missing, from the reactants, in eV", "methods_and_checks": ["Plane-wave PAW DFT on slabs in the DFT code. Learned potentials proposed the structures, r²SCAN+rVV10 converged them, and any other method is a single point on those. Energies have no zero-point terms. Each member has the fastest of its searched reactions, by transition-state theory at 250 °C and 10 Pa, so the sort can change along the series. A product can fall back until its by-product leaves, or until a further step uses it up, which is assumed to take a second. An H atom that splits off an arriving molecule on a metal is assumed not to return. The layer is one packing in a small periodic cell, on an ideal slab, and a missing molecule repeats in every cell. A real layer has a range of gaps, and boundaries and dirt, and can spread aside to make room. A co-reactant can also change it, as by hydrolysing a silane's remaining ligands. So these numbers don't say whether a real film grows. No barrier in a layer has been checked against a measurement. Forty cases on layers were searched again, from another seed and with twice the effort. In r²SCAN+rVV10, 76 bound states moved by 0.06 eV on average (5% of the binding), and three were lower by 0.2 to 0.9 eV. 126 reactions' tops moved by 0.15 eV (13% of their mean distance from the gas's level): 12 were lower by 0.2 to 1.3 eV, and 14 higher by 0.2 to 1.0. So the fastest rate at 250 °C moved over a hundredfold on 17 of 75 faces. Both searches share their potentials and their rules for sites, and can miss the same path. These are calculated steps on ideal slabs, and no forecast of whether or where a film grows, even where the methods agree. A rule that we built on such steps called 22 of 50 published cases of selective deposition rightly (44%), where always saying “no selectivity” gets 25."], "members": [{"member": "amorphous Al₂O₃ with 7.2 OH per nm²", "note": "O–H* + MoO₂Cl₂ → O–MoO₂Cl* + HCl. Its top is a constrained structure, and no saddle.", "r²SCAN+rVV10": -0.19, "rev-vdW-DF2": 0.01, "optB88-vdW": -0.23, "HSE06-D3(BJ)": -0.22}, {"member": "amorphous HfO₂ with 6.7 OH per nm²", "note": "O–H* + MoO₂Cl₂ → O–MoO₂Cl* + HCl. Its top is a constrained structure, and no saddle. Somewhere on its path inhibitors have moved across the face, with no barrier calculated for that. Somewhere on its path other bonds changed too, or an inhibitor was pushed up. Its products apart lie higher still.", "r²SCAN+rVV10": -0.87, "rev-vdW-DF2": -0.63, "optB88-vdW": -0.91, "HSE06-D3(BJ)": -1.08, "ωB97M-V": -0.77}, {"member": "amorphous Si₃N₄ with 4.3 NH₂ and 4.3 NH per nm²", "note": "N–H* + MoO₂Cl₂ → N–MoO₂Cl* + HCl.", "r²SCAN+rVV10": 0.13, "rev-vdW-DF2": 0.36, "optB88-vdW": 0.12, "HSE06-D3(BJ)": 0.11, "ωB97M-V": 0.1}, {"member": "amorphous Ta₂O₅ with 4.7 OH per nm²", "note": "O–H* + MoO₂Cl₂ → O–MoO₂Cl* + HCl.", "r²SCAN+rVV10": -1.02, "rev-vdW-DF2": -0.83, "optB88-vdW": -1.05, "HSE06-D3(BJ)": -1.12, "ωB97M-V": -0.89}, {"member": "bare C54-TiSi₂(001)", "note": "No further reaction was searched, since in the learned potential the precursor reacts freely with the face itself. The products of scission of its Mo–Cl bond didn't keep their bonds as DFT relaxed them."}, {"member": "bare Co(0001)", "note": "MoO₂Cl₂ → its products* (Mo–Cl parted). It's taken to have no barrier, which DFT didn't test."}, {"member": "bare Cu(111)", "note": "MoO₂Cl₂ → its products* (Mo–Cl parted). It's taken to have no barrier, which DFT didn't test."}, {"member": "bare Mo(110)", "note": "MoO₂Cl₂ → its products* (Mo–Cl parted). It's taken to have no barrier, which DFT didn't test."}, {"member": "bare Pt(111)", "note": "MoO₂Cl₂ → its products* (Mo–Cl parted). It's taken to have no barrier, which DFT didn't test."}, {"member": "bare Ru(0001)", "note": "MoO₂Cl₂ → MoO₂Cl* + Cl*. It's taken to have no barrier, which DFT didn't test."}, {"member": "bare TiN(100)", "note": "MoO₂Cl₂ → MoO₂Cl₂*, between the inhibitors. Its top is a constrained structure, and no saddle.", "r²SCAN+rVV10": -1.09, "rev-vdW-DF2": -0.62, "optB88-vdW": -0.91}, {"member": "bare W(110)", "note": "No further reaction was searched, since in the learned potential the precursor reacts freely with the face itself. The products of scission of its Mo–Cl bond didn't keep their bonds as DFT relaxed them."}]}]}